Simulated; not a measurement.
{"formula": "SrSiF6", "space_group": "R-3", "property": "effective masses", "method": {"name": "r²SCAN without spin–orbit coupling or phonons, as the bare bands' conductivity masses, averaged over each edge's carriers at 300 K", "program": "The DFT code and BoltzTraP2 26.3.1", "known_error": "We have no test on bands as narrow as its holes', whose masses depend strongly on the functional, and whose real carriers often hop as small polarons, while in our tests the electrons' masses of 12 semiconductors were 8% off HSE06's."}, "notes": ["A carrier's mass is the harmonic mean over directions.", "The distance to the next band is the least at one k-point, among the states within 0.1 eV of the edge.", "Coordinates of k are in the reciprocal axes of the conventional cell.", "The remaining notes are on the crystal's structure and ground state.", "The gap of a halide in r²SCAN is typically 25 to 35% too narrow, by our tests."], "caution": "The crystal's structure or ground state is in some doubt; see the notes after the results.", "values": {"electron_mass_mₑ": 0.56, "electron_masses_by_direction_mₑ": {"in the ab plane": 0.56, "along c": 0.55}, "electron_density_of_states_mass_mₑ": 0.55, "effective_density_of_conduction_states_at_300_K_per_cm3": 1e+19, "conduction_bottom_at": "Γ", "distance_to_the_next_conduction_band_eV": 1.97, "hole_mass_mₑ": 14, "hole_masses_by_direction_mₑ": {"in the ab plane": 18, "along c": 9.5}, "hole_density_of_states_mass_mₑ": 25, "effective_density_of_valence_states_at_300_K_per_cm3": 3.1e+21, "valence_top_at": "zone-boundary point k = (0.5, 0, 0.5)", "distance_to_the_next_valence_band_eV": 0.0}, "structure": {"cell": {"a": 5.164, "c": 14.247}, "sites": [["Si", "3a", 0, 0, 0], ["Sr", "3b", 0, 0, 0.5], ["F", "18f", -0.0807, 0.306, 0.2645]], "relaxed_in": "r²SCAN", "starting_structure": "a guess, made by putting other elements into a known structure and scaling its cell"}, "ground_state": {"method": "r²SCAN", "program": "dft", "energy_above_hull_meV_per_atom": 31, "magnetic_order": "none"}, "notes_on_the_results": {"notes": ["The remaining notes are on the crystal's structure and ground state.", "The crystal's relaxation moved far from the starting structure.", "The crystal lies 31 meV per atom above another structure of this formula, one built by analogy with a form of BaSiF₆, in space group R-3m."]}, "run_times": {"this_property": ["r²SCAN single point with band energies, 2 runs (8 atoms, 98 k-points): 9 s (bands at 78 k-points) and 9 s (bands at 108 k-points) on 4 vCPUs (AMD EPYC).", "r²SCAN single point with band energies, 3 runs (8 atoms, 98 k-points): from 5 s to 9 s (both of those: bands at 320 k-points) on 16 vCPUs (AMD EPYC), summing to 22 s.", "BoltzTraP2, band interpolation and Boltzmann transport (8 atoms, 4 bands, 444 irreducible k-points): 8 s on 4 vCPUs (Intel Xeon).", "Together these used 7.6 vCPU-minutes."]}}